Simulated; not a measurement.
{"formula": "Nb6W5Al", "space_group": "Immm", "property": "plasma frequency and Fermi velocity", "method": {"name": "r²SCAN", "program": "The DFT code and BoltzTraP2 26.3.1", "known_error": "In our tests on 28 metals, its plasma frequencies missed the measured ones by 13% in the median and were mostly too high, most of all in the magnets Fe and FeSn, at 1.7 and 2.6 times the measured."}, "notes": ["BoltzTraP2 interpolated the bands from 438 irreducible k-points. The sums over the Fermi surface are at 300 K, without spin–orbit coupling. The plasma frequency is Drude's, unscreened. All electrons are taken to have one mean free path λ, which isn't calculated. Correlations that make electrons heavier are left out."], "structure": {"cell": {"a": 4.549, "b": 6.472, "c": 13.738}, "sites": [["Nb", "4g", 0, 0.243, 0], ["Nb", "8l", 0, 0.2528, 0.332], ["W", "2b", 0, 0.5, 0.5], ["W", "4i", 0, 0, 0.1685], ["W", "4j", 0.5, 0, 0.3391], ["Al", "2c", 0.5, 0.5, 0]], "relaxed_in": "r²SCAN", "starting_structure": "a guess, made by putting other elements into a known structure and scaling its cell"}, "values": {"plasma_frequency_eV": 4.54, "rms_fermi_velocity_1e5_m_per_s": 4.81, "resistivity_times_mean_free_path_1e-16_ohm_m2": 12.3, "lowest_plasma_frequency_eV": 4.19, "highest_plasma_frequency_eV": 4.7, "resistivity_times_mean_free_path_along_best_axis_1e-16_ohm_m2": 11.1, "resistivity_times_mean_free_path_along_worst_axis_1e-16_ohm_m2": 13.7}, "ground_state": {"method": "r²SCAN", "program": "dft", "energy_above_hull_meV_per_atom": 58, "magnetic_order": "none"}, "notes_on_the_results": {"notes": ["The plasma frequency is 4.70 eV along b, 4.70 along c and 4.19 along a, with a root mean square of 4.54. On their own k-mesh, these sums have 0.57 states per eV and atom at the Fermi level.", "The resistivity times λ is 11.1 × 10⁻¹⁶ Ω m² along b, 12.5 along c and 13.7 along a, with a harmonic mean of 12.3."]}, "run_times": {"this_property": ["r²SCAN single point with band energies, 5 runs (12 atoms, 240 k-points): from 10 s (bands at 188 k-points) to 68 s (bands at 320 k-points) on 16 vCPUs, summing to 2.1 min.", "BoltzTraP2, band interpolation and Boltzmann transport, 3 runs (12 atoms, 10 bands): from 3 s (66 irreducible k-points) to 5 s (438 irreducible k-points) on 4 vCPUs (AMD EPYC), summing to 12 s.", "Together these used 34 vCPU-minutes."]}}